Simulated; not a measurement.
{"property": "local vibrational modes of a defect", "host": "α-Al₂O₃", "formula": "Al2O3", "defect": "C on a site of O paired with a vacancy of O", "symbol": "C_O–v_O", "charge": "0", "space_group_of_the_host": "R-3c", "series": ["Local modes of C on a site of O paired with another defect, in α-Al₂O₃", "Local modes of C_O–v_O in α-Al₂O₃, by charge", "Local modes of C_O–v_O(0) across hosts"], "method": "Every value is calculated by DFT, and not measured, in the plane-wave PAW program VASP 6.6.1, and is in the meta-GGA r²SCAN unless it's under another method's name. The cell has 80 sites, on the lattice of r²SCAN in our DFT code, with one mean-value k-point, a cutoff of 500 eV and the PAW files Al, C_GW_new and O_GW_new. Each run began with a rough one in PBEsol. The form and spin that it starts from were the lowest at this charge in HSE06, in a search of many sites, shapes and spins in our DFT code, on an earlier build, in which this charge is stable for some Fermi levels. That leaves out states whose carrier spreads into the host's bands. Such a search misses a lower form in about 4% of cases. r²SCAN relaxed that start, and moved the light atom (C#1) by ±0.02 Å along three axes. The other force constants began as the perfect supercell's in r²SCAN, with guessed springs for new bonds. Those that a local mode needs were then calculated, by further moves along it, until at least 95% of it lay along calculated moves. That analysis is by our own code. To compare methods, the screened hybrid HSE06 and the GGAs PBEsol and RPBE were each set to relax the defect in that cell, and to move it there along the highest of those modes, up to three (only the highest of a degenerate set), allowing for a small change in their shape. All keep that one lattice. Each method's own would change its values. There is no dispersion term, spin–orbit coupling, temperature or zero-point expansion of the lattice.", "lab_check": "For modes of heavier atoms, r²SCAN passed a check against 45 measured lines in semiconductors, with none in an oxide. It found no mode for one. Its harmonic values of the rest were 2.0% off on average and 9% at worst, and its changes between defects in one host were 8% off, with the right sign in 269 of the 270 that were over 3%. HSE06 was about 2% off, and PBEsol and RPBE 3 to 4% too low. Over both H and heavier atoms, 45 isotope shifts were 4.6% off. Most of the measured lines were read in abstracts, reviews and tables, and no mode in a gap of the host's bands was among them.", "known_error": "In 95 defects in oxides, nitrides and other crystals with wide gaps, a cell of about twice this size changed local modes by 0.5% on average and 2.6% at most, but for one that relaxed otherwise. A 2×2×2 k-mesh changed those of about 120 defects by 0.2% on average and 3% at most. Harder PAW files at 950 eV changed 115 defects' modes by 0.5% on average and 7% at most. Moving every atom changed three defects' by at most 0.2%. A mode near a band's edge can count as local in one cell and not in another, and one can be missed if it's weakly localised, above all in a gap, or if it lies mostly on a displaced neighbour. Under 1,000 cm⁻¹ HSE06's values, which come from its forces, are now and then rough. ", "definitions": "A local mode here lies outside the perfect crystal's phonon bands (over 1% above their top, or in a gap and 2.5% clear of them), and has at least 30% of its kinetic energy on the light atoms and their neighbours. The defect's other atoms may have modes of their own, which are given apart, and only where they were calculated and lie over 2% above the bands. The point group is that of the atoms within about 3 Å of the defect, to 0.05 Å. Modes that it makes degenerate are given as one, at their mean, since the cell's shape and its k-points can split them, and can lower the point group too. Wavenumbers are harmonic unless they're called anharmonic, and are for each element's commonest isotope. Whether a mode shows in infrared absorption or Raman scattering isn't calculated. A light atom's force constants and own wavenumbers are with every other atom held, along its three principal axes, and aren't lines of a spectrum. Its quartiles are those of the wavenumbers among which its kinetic energy along that axis is shared once all atoms move. Inside the host's bands these are rough, since they rest mostly on the perfect crystal's force constants, and are no sharp lines. A small v is a vacancy.", "structure_in_r²SCAN": {"shape": "One C lies 0.30 Å from a 4-fold site of O, with 4 Al at 1.86 to 1.98 Å. A 4-fold site of O is empty, 2.24 Å from the C.", "point_group": "C1", "atoms_Å": {"C#1": "0.000 0.000 0.000", "Al#2": "0.511 -1.575 -0.847", "Al#3": "0.334 1.182 1.409", "Al#4": "0.339 1.132 -1.456", "Al#5": "-1.815 -0.167 0.769"}, "largest_force_left_eV/Å": 0.004}, "electrons_in_r²SCAN": {"net_spin_μB": 0, "least_gap_within_one_spin_at_the_k_point_eV": 1.74, "energies_of_other_net_spins_above_it_unrelaxed_eV": {"2 μB": 1.33}}, "top_of_the_host's_phonon_bands_in_r²SCAN": "877 cm⁻¹, from the force constants of a perfect cell of 190 sites. Those lack the long-range field of the longest longitudinal optical waves, which may lie higher, or in a gap. Without that field a gap among the optical bands can also close, and a mode in it then isn't listed.", "local_modes": [{"r²SCAN_wavenumber_cm⁻¹": 1063, "degeneracy": 1, "lies": "21% above the host's phonon bands", "shares_of_its_kinetic_energy": {"C#1": 0.82, "Al#2": 0.07, "Al#3": 0.05}, "moves_for_a_longest_of_1": {"C#1": "-0.23 0.66 0.71", "Al#2": "0.06 -0.16 -0.10", "Al#3": "-0.01 -0.11 -0.12"}, "changes_of_bonds_with_those_moves": {"C#1–Al#2": 1.15, "C#1–Al#3": -1.08, "C#1–Al#4": 0.24, "C#1–Al#5": -0.46}, "direction_of_C#1's_move": "45° from the c axis", "isotopes_in_r²SCAN": [{"change": "¹³C in place of ¹²C at C#1", "wavenumber_cm⁻¹": 1029, "shift_cm⁻¹": -34.0}], "by_method_cm⁻¹": {"r²SCAN": 1063, "HSE06": 1061, "PBEsol": 1043, "RPBE": 1057}, "methods'_range_as_%_of_their_mean": 1.8}, {"r²SCAN_wavenumber_cm⁻¹": 894, "degeneracy": 1, "lies": "2% above the host's phonon bands, but so near them that the longest longitudinal optical waves, which the cell lacks, may reach it", "motion": "It mainly stretches Al#4–C#1.", "shares_of_its_kinetic_energy": {"C#1": 0.59, "Al#4": 0.13}, "moves_for_a_longest_of_1": {"C#1": "-0.20 -0.75 0.63", "Al#2": "-0.02 0.10 0.02", "Al#4": "0.05 0.21 -0.22", "Al#5": "0.06 0.03 -0.05"}, "changes_of_bonds_with_those_moves": {"C#1–Al#2": -0.39, "C#1–Al#4": 1.29, "C#1–Al#5": -0.57}, "direction_of_C#1's_move": "51° from the c axis", "isotopes_in_r²SCAN": [{"change": "¹³C in place of ¹²C at C#1", "no_value": "It then mixes with other modes, or no longer counts as local."}], "by_method_cm⁻¹": {"r²SCAN": 894, "HSE06": 892, "PBEsol": 874, "RPBE": 886}, "methods'_range_as_%_of_their_mean": 2.2}], "light_atoms_in_r²SCAN": [{"atom": "C#1", "neighbours_Å": {"Al#2": 1.86, "Al#3": 1.869, "Al#4": 1.875, "Al#5": 1.978}, "principal_axes": [{"axis": "0.24 -0.65 -0.72", "force_constant_eV/Å²": 42.6, "own_wavenumber_cm⁻¹": 983, "quartiles_cm⁻¹": [1060, 1060, 1060]}, {"axis": "-0.21 -0.76 0.62", "force_constant_eV/Å²": 27.1, "own_wavenumber_cm⁻¹": 784, "quartiles_cm⁻¹": [720, 890, 890]}, {"axis": "0.95 0.00 0.32", "force_constant_eV/Å²": 13.2, "own_wavenumber_cm⁻¹": 546, "quartiles_cm⁻¹": [330, 540, 670]}]}], "bonds_by_method_Å": {"mean from C#1 to Al#2, Al#3 and Al#4": {"r²SCAN": 1.868, "HSE06": 1.867, "PBEsol": 1.872, "RPBE": 1.868}}, "host_crystal": {"primitive_cell_Å": ["-4.7596 0.0000 0.0000", "2.3798 -4.1219 0.0000", "-2.3798 1.3740 4.3321"], "supercell_matrices": {"80 sites": [[-2, -2, 0], [-2, 0, 0], [0, 0, -2]]}}, "run_times": ["r²SCAN relaxation, force constants and local modes, in VASP, in the small cell (79 atoms): 1,960 s on 16 vCPUs (AMD EPYC).", "HSE06 relaxation and displacements, in VASP, in the small cell (79 atoms): 1,372 s on 16 vCPUs (Intel Xeon).", "PBEsol relaxation and displacements, in VASP, in the small cell (79 atoms): 332 s on 16 vCPUs (AMD EPYC).", "RPBE relaxation and displacements, in VASP, in the small cell (79 atoms): 182 s on 16 vCPUs (AMD EPYC).", "r²SCAN single point at another spin, in VASP, in the small cell (79 atoms): 152 s on 16 vCPUs (Intel Xeon)."]}